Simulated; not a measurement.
{"reaction": "Ru(CH2CHCHCH2)(CO)2 + H2O → RuH(CH2CHCHCH2)(OH)(CO)2", "what": "Oxidative addition in the gas: the metal inserts into the O–H bond of H2O.", "abbreviations": {"CH2CHCHCH2": "butadiene"}, "about": "One reaction of two uncharged molecules in the gas. The first is a precursor for atomic layer or chemical vapour deposition, a fragment of one or the product of its earlier exchanges, and the other a co-reactant, etchant, by-product or radical that it may meet. Such reactions run where doses overlap, and are only analogues of those on a surface. The reaction was listed by rule, so the same pair may react faster in another way, and its molecules may never have been made. Each is taken as a monomer, though some, such as BH3 and many of Al's, dimerise. Formulas show which atoms are joined, and no multiple bonds.", "method": {"program": "PySCF 2.15.1, in Gaussian basis sets with density fitting. Elements beyond Kr have scalar-relativistic core potentials, and lighter ones no relativity.", "search": "The learned potential OrbMol-v2 searched each molecule's shapes, conformers and spins. It sought the path from random guesses with the bonds half made, and by drawing the free molecules together, and followed each saddle down on both sides. Isomers of one complex are taken to interconvert freely.", "structures": "The lowest few forms of each molecule and the lowest path's saddles were relaxed in ωB97X-D3(BJ), in def2-TZVP with def2-SVP on C and H. So were that path's intermediates, and the reactants' complex and the deepest one where the potential binds them by over 34 kJ/mol, in one whole spin. That functional also gave the harmonic vibrations (by finite differences), the dipoles, the Mayer bond orders and the Hirshfeld charges, whose free atoms are spherical, spin-restricted Hartree–Fock ones.", "energies": "Single points on those structures in def2-TZVPD, with no counterpoise correction. ωB97M-V is the main method, and each molecule has the spin that is lowest in it. Open shells are unrestricted, and so is a singlet saddle, pair's complex or molecule with a partly filled d shell, where ωB97X-D3(BJ) finds that lower. Those states were tested for stability only in that functional, from which the others start. The d⁰ molecules of Cr, Ru and Os were tested too, unless a doubt says otherwise, but are taken as open shells only where all four functionals prefer that by 8 kJ/mol or more, since exact exchange favours it. Other singlet molecules are restricted and untested. r²SCAN has no exact exchange, and usually puts barriers too low. Spin–orbit coupling is left out, but for the levels of free O, OH and halogen atoms, which are from separate first-order PBE0 runs in our DFT code.", "CCSD(T)": "On restricted Hartree–Fock orbitals with a frozen core, in def2-TZVPP, plus MP2's change on going to def2-QZVPP. It isn't extrapolated to a complete basis. Transition metals' outer s and p shells, and the d shells of Ga to Br and In to I, are correlated in these valence bases with no counterpoise correction, which overbinds their saddles and complexes (by up to 26 kJ/mol, or 39%, in a few tests in MP2).", "thermal_terms": "Ideal gases at 1 bar, of rigid rotors with unscaled harmonic vibrations, each in one conformer. The entropy of modes under about 100 cm⁻¹ is damped by Grimme's formula. All the methods share these terms.", "rates": "Transition-state theory from the free reactants over each saddle, with Eckart's tunnelling. That is in series with their meeting, as hard spheres 5 Å across, and with the products' parting, by detailed balance with such a meeting (or for a single product, with its falling apart at kT/h). They're forward rates, in the limit of high pressure, with any complex in a steady state. An error of 10 kJ/mol changes one eightfold at 300 °C. The shared entropies' error can be tenfold too, and isn't in the spread."}, "known_errors": ["Against measurements on small molecules, ωB97M-V missed three of our five marks. Its reaction enthalpies are off by 7 kJ/mol on average (8%) in 27 cases with no transition metal, which passed, and by 20 (24%) in 14 with one, which missed. Its 16 rates of abstraction are off threefold on average, which passed. Its 12 other rates are off twentyfold, and their changes between like cases by 106%, which missed. The worst are its only two of transition metals: Ti(NMe2)4 with NH3 is ten million times too slow, for no known reason, and Fe(CO)4 with H2, which changes spin, 20,000 times too fast. Its 20 activation energies are off by 7 kJ/mol (42%), which missed. In that order CCSD(T), which lacks that Ti case, is off by 6%, 16%, elevenfold, eightfold and 21%. Four more cases have no calculated rate. Nearly all the rates are of silanes and germanes, and none is of Mo, W, Ru, Rh or Ir, nor of an exchange between centres, a silylation, an addition to an oxo or a transfer of O.", "In 47 random cases with a rate, most of them small, a separate search from other random starts gave one over ten times higher in 1 (2%), by 300,000 times, and over ten times lower in 2.", "DFT refines only the potential's lowest saddle for a stage, unless that fails. "], "molecules": {"Ru(CH2CHCHCH2)(CO)2": {"spin": "singlet", "charges_e": ["Ru +0.31"], "dipole_D": 2.43, "symmetry_number": 1}, "H2O": {"spin": "singlet", "reacting_bonds": ["O–H 0.96 Å, order 1.00"], "dipole_D": 2.05, "symmetry_number": 2}, "RuH(CH2CHCHCH2)(OH)(CO)2": {"spin": "singlet", "reacting_bonds": ["Ru–O 2.09 Å, order 0.69", "Ru–H 1.58 Å, order 0.88"], "charges_e": ["Ru +0.33"], "dipole_D": 3.28, "symmetry_number": 1}}, "the_parted_bond_in_the_product": "O–H 2.53 Å, order 0.00", "reaction_enthalpy_at_298_K_kJ_mol": {"ωB97M-V": 6.1, "PW6B95-D3(BJ)": 16.5, "PBE0-D3(BJ)": 20.4, "r²SCAN-D4": -1.2, "CCSD(T)": 11.9, "range": "21.6 kJ/mol, 193% of their mean size", "signs": "too near zero to tell"}, "of_which_zero_point_kJ_mol": 3.7, "reaction_entropy_at_298_K_J_mol_K": -148.2, "ωB97M-V_reaction_free_energy_at_1_bar_kJ_mol": {"100 °C": 61.4, "200 °C": 76.1, "300 °C": 90.5, "400 °C": 104.8}, "paths": [{"whole_spin": "singlet", "tries": 240, "path": "The lowest found. A lower one may exist.", "stages": [{"saddle_between": "the reactants' complex and the product, by descents on the potential, whose saddle is like this one", "imaginary_mode_cm-1": "1100i", "enthalpy_over_the_free_reactants_at_298_K_kJ_mol": {"ωB97M-V": 94.6, "PW6B95-D3(BJ)": 105.9, "PBE0-D3(BJ)": 101.2, "r²SCAN-D4": 84.5, "CCSD(T)": 92.1, "range": "21.4 kJ/mol, 22% of their mean size", "signs": "agree"}, "of_which_zero_point_kJ_mol": -2.2, "entropy_at_298_K_J_mol_K": -152.6, "parting": ["O–H 1.55 Å, order 0.24"], "forming": ["Ru–O 2.13 Å, order 0.62", "Ru–H 1.59 Å, order 0.62"], "charge_on_the_first_reactants_atoms_e": 0.22, "structure_Å": "Ru 0.00 0.00 0.00; C 0.16 -1.79 -1.22; H -0.84 -2.23 -1.34; H 0.75 -1.78 -2.14; C 0.85 -1.95 0.02; H 1.94 -2.07 0.06; C 0.11 -1.77 1.23; H 0.64 -1.74 2.19; C -1.26 -1.44 1.12; H -1.77 -1.07 2.02; H -1.90 -1.94 0.40; C -1.58 0.67 -1.03; O -2.49 1.07 -1.58; C 1.37 0.92 -0.94; O 2.21 1.43 -1.52; O -0.34 1.43 1.55; H 0.07 2.27 1.30; H 0.86 0.49 1.25"}], "lowest_complexes_found": [{"what": "the reactants' complex", "enthalpy_over_the_free_reactants_at_298_K_kJ_mol": {"ωB97M-V": -55.5, "PW6B95-D3(BJ)": -47.0, "PBE0-D3(BJ)": -51.1, "r²SCAN-D4": -57.2, "range": "10.2 kJ/mol, 19% of their mean size", "signs": "agree"}, "entropy_at_298_K_J_mol_K": -138.4, "parting": ["O–H 0.97 Å, order 0.96"], "forming": ["Ru–O 2.32 Å, order 0.25", "Ru–H 2.70 Å, order 0.00"], "charge_on_the_first_reactants_atoms_e": -0.16}]}], "rates": {"°C": [100, 200, 300, 400], "log10_rate_constant_cm3_per_molecule_and_s": {"ωB97M-V": [-27.3, -24.4, -22.5, -21.2], "PW6B95-D3(BJ)": [-28.8, -25.7, -23.6, -22.0], "PBE0-D3(BJ)": [-28.2, -25.2, -23.1, -21.7], "r²SCAN-D4": [-25.9, -23.3, -21.6, -20.4], "CCSD(T)": [-26.9, -24.2, -22.3, -21.0], "range": [2.9, 2.4, 2.0, 1.6]}, "ωB97M-V_log10_chance_per_collision": [-18.0, -15.2, -13.4, -12.0], "ωB97M-V_limited_at_300_°C_by": "a saddle", "ωB97M-V_tunnelling_factor_at_the_highest_saddle": [2.4, 1.7, 1.4, 1.3]}, "doubts": ["A single product has to lose its energy in collisions, so at a reactor's low pressure the rate can be far lower, or the product may fall apart in another way.", "Some of these results are doubtful; see the notes after them."], "notes_on_the_results": {"doubts": ["In ωB97X-D3(BJ) RuH(CH2CHCHCH2)(OH)(CO)2 has a singlet form at least 56 kJ/mol lower, in which a new C–O bond has formed, so it may not last.", "On the potential the singlet saddle's descent towards the products stops in a strained form, about 47 kJ/mol over them. The way between the two wasn't sought, so the barrier may be higher."]}, "run_times": ["search over shapes, conformers and spins, with the learned potential OrbMol-v2, 3 runs (3 to 18 atoms): 13 to 151 s each on 4 vCPUs (AMD EPYC, Intel Xeon).", "ωB97X-D3(BJ) relaxations and vibrations, and single points in four functionals, in PySCF, 2 runs (15 to 18 atoms): 1,144 to 2,625 s each on 8 vCPUs (AMD EPYC).", "ωB97X-D3(BJ) relaxations and vibrations, and single points in four functionals, in PySCF (3 atoms): 18 s on 4 vCPUs (AMD EPYC).", "search for a reaction's path, with the learned potential OrbMol-v2, 3 runs (18 atoms): 667 to 684 s each on 16 vCPUs (AMD EPYC).", "ωB97X-D3(BJ) saddle search and vibrations, and single points in four functionals, in PySCF (18 atoms): 1,181 s on 8 vCPUs (AMD EPYC).", "ωB97X-D3(BJ) relaxation of a complex, its vibrations, and single points in four functionals, in PySCF (18 atoms): 2,262 s on 8 vCPUs (AMD EPYC).", "CCSD(T) in a triple-zeta basis, and MP2 in that and a quadruple-zeta one, in PySCF, 3 runs (15 to 18 atoms): 4,381 to 6,666 s each on 32 vCPUs (AMD EPYC).", "CCSD(T) in a triple-zeta basis, and MP2 in that and a quadruple-zeta one, in PySCF (3 atoms): 5 s on 4 vCPUs (AMD EPYC)."]}